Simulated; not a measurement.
{"material": "Fm-3m Cu(111) on Pbcm CaNb₂O₄(011)", "family": "metals on semiconductors and insulators", "design": {"substrate": "CaNb2O4", "film": "Cu", "fit": 1}, "method": "One abrupt interface between two stoichiometric slabs in vacuum, at 0 K, with the film strained to the substrate. Indices are on the axes of each space group's standard setting. Each crystal was relaxed beforehand in r²SCAN+rVV10 in VASP. The learned potential PET-MAD ranked its faces and endings, and with D3 chose the arrangement, and but for magnetic metals and some other magnets set the film's thinning and inner displacements and each slab's far face, which DFT holds as they are. r²SCAN+rVV10 in our DFT code (PAW, 480 eV, dipole correction) relaxed up to 6 Å on each side of the interface, and the same atoms of each slab alone, for up to three pairs of endings. The values are those of the pair with the highest work of separation less the cost of its two cuts, which is the potential's less what the bare slabs gain in DFT. Band edges are those of the unstrained bulk crystals in HSE06, plus any spin–orbit shift from r²SCAN in VASP, lined up by the atoms' potentials in each slab's middle, and followed to the interface along any field there.", "check_against_measurements": {"summary": "The barriers were compared with published measurements on 249 pairs, whatever face was measured and with a pair's two barriers related by its measured gap, and were 0.45 eV off for electrons and 0.53 for holes (root mean square), with the largest misses on wide gaps. Their differences between two substrates under one metal beat predicting none, though for electrons only narrowly without the gaps of over 5 eV, but those between two metals on one substrate didn't: they were 0.44 eV off against 0.38, though 70% of those measured at 0.2 eV or more had the right sign. The works were compared with those of 62 pairs, mostly from liquid drops on ceramics or glass and then raised by 28% (the median by which the solid metals' calculated surface energies exceed their liquids' measured surface tensions), and were 0.76 J/m² too high on average, most of all on nitrides, SiC and diamond, and their differences were worse than predicting none (1.04 against 0.54 J/m²). The dipole is unchecked. Where two metals' barriers were calculated to differ by 0.65 eV or more, the measured difference was typically a third of that, so a ranking of metals is the calculation's, and may not hold in real contacts. The 25 electron barriers that were calculated at 0.6 eV or less, with 1.5 eV or more for holes, were 0.5 eV too low on average. About a fifth of the library was added after this comparison: most of its magnets, ordered alloys and semimetals, every crystal of over 24 atoms, and those with Pr, Nd or a noble gas. Eleven electron barriers with those metals, seven of them Cr's, were then 0.77 eV off, or 0.43 without Cr on BN, which was 2.2 eV too low. Three more were stopped unfinished.", "properties": {"electron barrier": {"bar": "missed, with an error in a change of substrate of 0.63 eV, against a bar of 0.40 and 1.31 for predicting no change", "least_change_taken_as_resolved": "0.65 eV"}, "hole barrier": {"bar": "missed, with an error in a change of substrate of 0.80 eV, against a bar of 0.40 and 1.71 for predicting no change", "least_change_taken_as_resolved": "0.8 eV"}}, "failed": {"a barrier's change between two metals on one substrate": "an error of 0.44 eV, against a bar of 0.40 and 0.38 for predicting no change", "work of separation": "an error in a change of 1.04 J/m², against a bar of 0.45 and 0.54 for predicting no change"}}, "warnings": ["Only those faces of CaNb₂O₄ that have small cells were tried, so it may have one of lower energy.", "Nothing tests how far the two crystals would react in time, or whether this interface could be grown. Other faces, endings or oxygen contents can give very different values."], "caution": "Some of these results are doubtful; see the notes after them.", "substrate": {"formula": "CaNb2O4", "space_group": "Pbcm", "lattice_lengths_A": [5.048, 11.88, 5.831], "face": "(011)", "cells_in_the_ending": 1, "outer_planes_before_relaxing": "Nb, O₄ at 0.6 Å, Ca₂Nb₂ at 1.3 Å, O₄ at 2.0 Å (the cut goes through a plane of Nb₂, and leaves it partly filled, with Nb)", "on_the_relaxed_bare_face": "each element's outermost atom lies at a depth of 0.0 Å for Nb, 0.3 Å for O and 1.0 Å for Ca", "hse06_gap_eV": 2.09, "r2scan_rvv10_gap_without_spin_orbit_coupling_eV": 1.5, "spin_orbit_coupling_included": true, "bare_ionisation_energy_eV": 3.65, "bare_electron_affinity_eV": 1.55}, "film": {"formula": "Cu", "space_group": "Fm-3m", "lattice_lengths_A": [3.569, 3.569, 3.569], "face": "(111)", "cells_in_the_ending": 1, "outer_planes_before_relaxing": "Cu, Cu at 2.1 Å", "note": "The lattice lengths are the unstrained crystal's, and the bare levels the strained film's.", "bare_work_function_eV": 4.92}, "fit": "12 cells of Cu(111) on 1 of CaNb₂O₄(011), with [10-1] along [100], in 66.8 Å² and 198 atoms; the film is strained by +0.9% and +0.0% in the plane and −0.2% along its normal", "values": {"electron_barrier_eV": 1.75, "hole_barrier_eV": 0.34, "work_of_separation_J_per_m2": 1.73, "shortest_distance_across_A": 2.0, "interface_dipole_eV": 1.61}, "standard_errors": {"electron_barrier_eV": 0.06, "hole_barrier_eV": 0.06, "interface_dipole_eV": 0.06}, "definitions": {"electron_barrier_eV": "The substrate's conduction edge less the Fermi level.", "hole_barrier_eV": "The Fermi level less the substrate's valence edge.", "work_of_separation_J_per_m2": "The energy to part the interface into two relaxed slabs, with the film still strained.", "shortest_distance_across_A": "The shortest distance between an atom of the substrate and one of the film.", "interface_dipole_eV": "How far joining raises the film's levels against the substrate's, from where a common vacuum level puts them.", "standard_errors": "Rough allowances for tied endings, a field in a slab, charge in r²SCAN's bands or a semimetal's gap on the k-mesh. They aren't statistical, and leave out the method's own error."}, "search": ["the learned potential PET-MAD, with D3's dispersion, relaxed 48 placings of 3 pairs of endings, and has a work of separation of 1.85 J/m² for this one", "CaNb₂O₄ ends, before relaxing and in one cell of its face, in Nb, O₄ at 0.6 Å, Ca₂Nb₂ at 1.3 Å, O₄ at 2.0 Å (the cut goes through a plane of Nb₂, and leaves it partly filled, with Nb)"], "other_endings": ["in the same DFT with CaNb₂O₄ ending in O, Nb at 0.6 Å, O₃ at 1.2 Å, Ca₂Nb₂ at 1.9 Å (the cut goes through a plane of O₄, and leaves it partly filled, with O), which ranks 0.17 J/m² behind: electron barrier 1.63 eV, hole barrier 0.46 eV, dipole +1.44 eV and work of separation 1.57 J/m², with a bare ionisation energy of 3.93 eV for CaNb₂O₄ and Cu–O nearest across (its joined cell's furthest atom, of Cu, moved 0.35 Å; less sure, for a field in a slab and states deep in a bare slab's gap)", "in the same DFT with CaNb₂O₄ ending in Nb, O₄ at 0.7 Å, Ca₂Nb₂ at 1.3 Å, O₄ at 2.0 Å (the cut goes through a plane of Nb₂, and leaves it partly filled, with Nb), which ranks 0.22 J/m² behind: electron barrier 1.68 eV, hole barrier 0.41 eV, dipole +1.54 eV and work of separation 1.59 J/m², with a bare ionisation energy of 3.79 eV for CaNb₂O₄ and Cu–O nearest across (its joined cell's furthest atom, of Cu, moved 0.35 Å; less sure, for a field in a slab and states deep in a bare slab's gap)"], "bonding": "shortest distance across 2.00 Å (Cu–O, the film's atom first); contacts within 1.17 times their covalent radii and 0.7 Å of both atoms' shortest: Cu–O 1.5 per nm² at 2.00 Å, Cu–Nb 12.0 per nm² at 2.38–3.33 Å, Cu–Ca 6.0 per nm² at 2.92–3.49 Å", "structure": {"cell_A": [[5.048, 0.0, 0.0], [0.0, 13.233, 0.0], [0.0, 0.0, 50.4]], "symbols": "Nb O O O O Ca Nb Nb Ca O O O O Nb Nb O O O O Ca Nb Nb Ca O O O O Nb Nb O O O O Ca Nb Nb Ca O O O O Nb Nb O O O O Ca Nb Nb Ca O O O O Nb Nb O O O O Ca Nb Nb Ca O O O O Nb Nb O O O O Ca Nb Nb Ca O O O O Nb Nb O O O O Ca Nb Nb Ca O O O O Nb Nb O O O O Ca Nb Nb Ca O O O O Nb Nb O O O O Ca Nb Nb Ca O O O O Nb Cu Cu Cu Cu Cu Cu Cu Cu Cu Cu Cu Cu Cu Cu Cu Cu Cu Cu Cu Cu Cu Cu Cu Cu Cu Cu Cu Cu Cu Cu Cu Cu Cu Cu Cu Cu Cu Cu Cu Cu Cu Cu Cu Cu Cu Cu Cu Cu Cu Cu Cu Cu Cu Cu Cu Cu Cu Cu Cu Cu Cu Cu Cu Cu Cu Cu Cu Cu Cu Cu Cu Cu", "substrate_atoms": 126, "positions_from_the_learned_potential_A": [[1.05, 8.27, 7.65], [2.4, 2.61, 8.0], [2.55, 9.47, 7.9], [4.96, 6.6, 8.12], [0.09, 13.2, 8.3], [4.15, 11.05, 8.61], [3.31, 7.69, 8.84], [1.6, 1.14, 8.82], [3.92, 4.11, 8.79], [0.07, 2.28, 9.52], [0.01, 8.86, 9.36], [2.51, 5.84, 9.48], [2.62, 12.65, 9.4], [0.8, 6.94, 10.07], [4.29, 0.46, 10.15], [2.46, 8.12, 10.67], [2.59, 1.58, 10.64], [0.04, 11.79, 10.74], [5.01, 5.13, 10.8], [0.99, 3.0, 11.46], [1.75, 12.97, 11.38], [3.32, 6.33, 11.4], [0.95, 9.71, 11.42], [5.02, 7.54, 11.96], [0.05, 0.9, 12.05], [2.57, 11.14, 12.1], [2.48, 4.55, 12.14], [4.24, 12.26, 12.67], [0.81, 5.73, 12.72], [2.59, 0.2, 13.26], [2.49, 6.86, 13.28], [5.01, 3.86, 13.4], [0.04, 10.45, 13.45], [4.08, 8.31, 13.99], [3.31, 5.04, 14.01], [1.74, 11.66, 14.01], [4.08, 1.77, 14.03], [0.04, 12.87, 14.57], [5.01, 6.23, 14.62], [2.49, 3.22, 14.74], [2.59, 9.88, 14.76], [0.8, 4.36, 15.3], [4.24, 11.06, 15.34], [2.46, 5.54, 15.88], [2.56, 12.19, 15.89], [0.04, 9.19, 16.01], [5.01, 2.55, 16.06], [0.97, 0.41, 16.61], [1.74, 10.37, 16.63], [3.31, 3.76, 16.63], [0.97, 7.1, 16.64], [5.01, 4.97, 17.19], [0.04, 11.56, 17.24], [2.56, 8.56, 17.36], [2.46, 1.98, 17.38], [4.24, 9.69, 17.91], [0.8, 3.15, 17.95], [2.59, 10.87, 18.49], [2.49, 4.29, 18.51], [5.01, 1.29, 18.63], [0.04, 7.88, 18.68], [4.08, 5.74, 19.22], [3.31, 2.47, 19.24], [1.74, 9.09, 19.24], [4.08, 12.44, 19.26], [0.04, 10.3, 19.81], [5.01, 3.66, 19.85], [2.49, 0.66, 19.97], [2.59, 7.31, 19.99], [0.8, 1.79, 20.53], [4.24, 8.49, 20.57], [2.46, 2.97, 21.11], [2.56, 9.62, 21.13], [0.04, 6.62, 21.25], [5.01, 13.21, 21.3], [0.97, 11.07, 21.84], [1.74, 7.8, 21.86], [3.31, 1.19, 21.86], [0.97, 4.53, 21.88], [5.01, 2.4, 22.42], [0.04, 8.99, 22.47], [2.56, 5.99, 22.59], [2.46, 12.64, 22.61], [4.24, 7.12, 23.15], [0.8, 0.59, 23.19], [2.59, 8.3, 23.73], [2.49, 1.72, 23.75], [5.01, 11.95, 23.87], [0.04, 5.31, 23.91], [4.08, 3.17, 24.46], [3.31, 13.14, 24.48], [1.74, 6.52, 24.48], [4.08, 9.87, 24.5], [0.04, 7.73, 25.04], [5.01, 1.09, 25.09], [2.49, 11.32, 25.21], [2.59, 4.74, 25.23], [0.81, 12.46, 25.75], [4.23, 5.9, 25.82], [2.47, 0.41, 26.32], [2.56, 7.01, 26.4], [0.04, 4.02, 26.47], [5.02, 10.67, 26.5], [0.99, 8.45, 27.15], [1.73, 5.17, 27.13], [3.33, 11.89, 27.07], [0.98, 1.93, 27.11], [5.02, 13.06, 27.66], [0.01, 6.34, 27.74], [2.57, 3.37, 27.87], [2.47, 10.14, 27.74], [4.25, 4.46, 28.37], [0.82, 11.25, 28.37], [2.56, 5.52, 29.06], [2.52, 12.35, 28.97], [4.97, 9.34, 29.01], [0.09, 2.69, 29.04], [4.05, 0.72, 29.88], [3.32, 10.52, 29.64], [1.55, 3.87, 29.82], [4.01, 7.16, 29.87], [4.97, 5.01, 30.19], [5.01, 11.59, 30.24], [2.38, 8.69, 29.96], [2.59, 2.4, 30.41], [0.97, 9.76, 30.76], [0.06, 4.38, 42.75], [1.32, 3.63, 40.73], [1.33, 5.09, 38.71], [0.05, 4.32, 36.62], [1.34, 3.6, 34.55], [1.39, 5.06, 32.51], [1.32, 2.17, 42.75], [2.58, 1.43, 40.73], [2.59, 2.89, 38.71], [1.32, 2.16, 36.67], [2.56, 1.43, 34.63], [2.6, 2.82, 32.36], [2.58, 4.38, 42.75], [3.84, 3.63, 40.73], [3.85, 5.09, 38.71], [2.6, 4.33, 36.63], [3.83, 3.59, 34.51], [3.91, 5.09, 32.4], [3.85, 2.17, 42.75], [0.06, 1.43, 40.73], [0.06, 2.89, 38.71], [3.85, 2.15, 36.65], [0.07, 1.41, 34.65], [0.09, 2.81, 32.58], [0.06, 13.2, 42.75], [1.32, 12.46, 40.73], [1.33, 0.68, 38.71], [0.06, 13.18, 36.67], [1.32, 12.41, 34.6], [1.31, 0.61, 32.6], [1.32, 10.99, 42.75], [2.58, 10.25, 40.73], [2.59, 11.71, 38.71], [1.32, 10.98, 36.71], [2.64, 10.27, 34.77], [2.54, 11.6, 32.45], [2.58, 13.2, 42.75], [3.84, 12.46, 40.73], [3.85, 0.68, 38.71], [2.57, 13.19, 36.66], [3.82, 12.43, 34.66], [3.84, 0.63, 32.74], [3.85, 10.99, 42.75], [0.06, 10.25, 40.73], [0.06, 11.71, 38.71], [3.85, 11.0, 36.74], [0.01, 10.28, 34.75], [0.01, 11.69, 32.56], [0.06, 8.79, 42.75], [1.32, 8.05, 40.73], [1.33, 9.5, 38.71], [0.06, 8.76, 36.7], [1.34, 7.89, 34.79], [1.34, 9.43, 33.07], [1.32, 6.58, 42.75], [2.58, 5.84, 40.73], [2.59, 7.3, 38.71], [1.33, 6.48, 36.7], [2.63, 5.77, 34.58], [2.59, 7.28, 32.64], [2.58, 8.79, 42.75], [3.84, 8.05, 40.73], [3.85, 9.5, 38.71], [2.6, 8.75, 36.71], [3.86, 8.05, 34.64], [3.83, 9.48, 32.5], [3.85, 6.58, 42.75], [0.06, 5.84, 40.73], [0.06, 7.3, 38.71], [3.86, 6.54, 36.64], [0.07, 5.77, 34.57], [0.1, 7.34, 32.63]], "relaxed_positions_A": [[1.05, 8.27, 7.65], [2.4, 2.61, 8.0], [2.55, 9.47, 7.9], [4.96, 6.6, 8.12], [0.09, 13.2, 8.3], [4.15, 11.05, 8.61], [3.31, 7.69, 8.84], [1.6, 1.14, 8.82], [3.92, 4.11, 8.79], [0.07, 2.28, 9.52], [0.01, 8.86, 9.36], [2.51, 5.84, 9.48], [2.62, 12.65, 9.4], [0.8, 6.94, 10.07], [4.29, 0.46, 10.15], [2.46, 8.12, 10.67], [2.59, 1.58, 10.64], [0.04, 11.79, 10.74], [5.01, 5.13, 10.8], [0.99, 3.0, 11.46], [1.75, 12.97, 11.38], [3.32, 6.33, 11.4], [0.95, 9.71, 11.42], [5.02, 7.54, 11.96], [0.05, 0.9, 12.05], [2.57, 11.14, 12.1], [2.48, 4.55, 12.14], [4.24, 12.26, 12.67], [0.81, 5.73, 12.72], [2.59, 0.2, 13.26], [2.49, 6.86, 13.28], [5.01, 3.86, 13.4], [0.04, 10.45, 13.45], [4.08, 8.31, 13.99], [3.31, 5.04, 14.01], [1.74, 11.66, 14.01], [4.08, 1.77, 14.03], [0.04, 12.87, 14.57], [5.01, 6.23, 14.62], [2.49, 3.22, 14.74], [2.59, 9.88, 14.76], [0.8, 4.36, 15.3], [4.24, 11.06, 15.34], [2.46, 5.54, 15.88], [2.56, 12.19, 15.89], [0.04, 9.19, 16.01], [5.01, 2.55, 16.06], [0.97, 0.41, 16.61], [1.74, 10.37, 16.63], [3.31, 3.76, 16.63], [0.97, 7.1, 16.64], [5.01, 4.97, 17.19], [0.04, 11.56, 17.24], [2.56, 8.56, 17.36], [2.46, 1.98, 17.38], [4.24, 9.69, 17.91], [0.8, 3.15, 17.95], [2.59, 10.87, 18.49], [2.49, 4.29, 18.51], [5.01, 1.29, 18.63], [0.04, 7.88, 18.68], [4.08, 5.74, 19.22], [3.31, 2.47, 19.24], [1.74, 9.09, 19.24], [4.08, 12.44, 19.26], [0.04, 10.3, 19.81], [5.01, 3.66, 19.85], [2.49, 0.66, 19.97], [2.59, 7.31, 19.99], [0.8, 1.79, 20.53], [4.24, 8.49, 20.57], [2.46, 2.97, 21.11], [2.56, 9.62, 21.13], [0.04, 6.62, 21.25], [5.01, 13.21, 21.3], [0.97, 11.07, 21.84], [1.74, 7.8, 21.86], [3.31, 1.19, 21.86], [0.97, 4.53, 21.88], [5.01, 2.4, 22.42], [0.04, 8.99, 22.47], [2.56, 5.99, 22.59], [2.46, 12.64, 22.61], [4.24, 7.12, 23.15], [0.8, 0.59, 23.19], [2.59, 8.3, 23.73], [2.49, 1.72, 23.75], [5.01, 11.95, 23.87], [0.04, 5.31, 23.91], [4.08, 3.17, 24.46], [3.31, 13.14, 24.48], [1.74, 6.52, 24.48], [4.08, 9.87, 24.5], [0.04, 7.73, 25.04], [5.01, 1.09, 25.09], [2.49, 11.32, 25.21], [2.59, 4.74, 25.23], [0.81, 12.46, 25.75], [4.24, 5.91, 25.81], [2.47, 0.41, 26.32], [2.55, 7.02, 26.39], [0.04, 4.04, 26.47], [5.02, 10.66, 26.5], [0.98, 8.47, 27.14], [1.73, 5.19, 27.11], [3.33, 11.88, 27.07], [1.0, 1.94, 27.09], [5.02, 13.08, 27.65], [0.02, 6.35, 27.72], [2.56, 3.38, 27.87], [2.47, 10.13, 27.75], [4.24, 4.46, 28.36], [0.81, 11.27, 28.37], [2.57, 5.54, 29.05], [2.54, 12.38, 28.96], [4.96, 9.37, 29.0], [0.13, 2.71, 29.04], [4.04, 0.75, 29.83], [3.31, 10.54, 29.63], [1.54, 3.91, 29.82], [3.99, 7.18, 29.88], [4.95, 5.04, 30.15], [5.01, 11.63, 30.23], [2.34, 8.69, 29.96], [2.66, 2.48, 30.4], [0.97, 9.81, 30.77], [0.05, 4.34, 42.83], [1.31, 3.59, 40.8], [1.32, 5.05, 38.78], [0.05, 4.28, 36.68], [1.33, 3.56, 34.59], [1.35, 5.03, 32.54], [1.31, 2.13, 42.83], [2.58, 1.39, 40.8], [2.58, 2.85, 38.78], [1.31, 2.11, 36.72], [2.56, 1.41, 34.65], [2.58, 2.81, 32.38], [2.58, 4.34, 42.83], [3.84, 3.59, 40.8], [3.84, 5.05, 38.78], [2.58, 4.28, 36.7], [3.83, 3.56, 34.57], [3.86, 5.08, 32.52], [3.84, 2.13, 42.83], [0.05, 1.39, 40.8], [0.06, 2.85, 38.78], [3.84, 2.1, 36.71], [0.06, 1.38, 34.68], [0.07, 2.81, 32.6], [0.05, 13.16, 42.83], [1.31, 12.42, 40.8], [1.32, 0.64, 38.78], [0.06, 13.14, 36.71], [1.32, 12.38, 34.63], [1.3, 0.6, 32.64], [1.31, 10.95, 42.83], [2.58, 10.21, 40.8], [2.58, 11.67, 38.78], [1.32, 10.94, 36.76], [2.63, 10.23, 34.79], [2.52, 11.58, 32.48], [2.58, 13.16, 42.83], [3.84, 12.42, 40.8], [3.84, 0.64, 38.78], [2.57, 13.14, 36.7], [3.82, 12.4, 34.68], [3.83, 0.61, 32.74], [3.84, 10.95, 42.83], [0.05, 10.21, 40.8], [0.06, 11.67, 38.78], [3.84, 10.95, 36.79], [0.01, 10.25, 34.77], [0.0, 11.67, 32.59], [0.05, 8.75, 42.83], [1.31, 8.01, 40.8], [1.32, 9.46, 38.78], [0.05, 8.71, 36.75], [1.33, 7.88, 34.83], [1.34, 9.38, 33.08], [1.31, 6.54, 42.83], [2.58, 5.8, 40.8], [2.58, 7.26, 38.78], [1.32, 6.45, 36.75], [2.6, 5.74, 34.65], [2.56, 7.24, 32.69], [2.58, 8.75, 42.83], [3.84, 8.01, 40.8], [3.84, 9.46, 38.78], [2.59, 8.71, 36.77], [3.84, 8.02, 34.68], [3.83, 9.45, 32.52], [3.84, 6.54, 42.83], [0.05, 5.8, 40.8], [0.06, 7.26, 38.78], [3.85, 6.5, 36.71], [0.06, 5.75, 34.63], [0.08, 7.3, 32.68]], "largest_force_eV_per_A": 0.065}, "notes_on_the_results": {"known_limit": "Against measurements of liquid metals on crystals with a gap, this method's works of separation did worse than predicting no change. They are those of ideal, clean faces, and can be many times the measured ones, above all on diamond, SiC and nitrides. ", "warnings": ["The slab of CaNb₂O₄ carries a field, by which its levels are put 0.39 eV higher at the interface than in its middle. The values are less sure for that.", "Alone, the slab of CaNb₂O₄ has states deep in its gap, as a face that isn't fully reconstructed does. Its bare levels, the dipole and the work may therefore be far from a real surface's, and so may the line-up where the crystals hardly bond."]}, "run_times": ["structure search with the learned potential PET-MAD and D3 (198 atoms): 583 s on 16 vCPUs (AMD EPYC).", "r²SCAN+rVV10 potentials and edges of a bulk crystal in our DFT code (28 atoms): 12 s on 16 vCPUs (Intel Xeon).", "HSE06 band edges of a bulk crystal in our DFT code (28 atoms): 9 s on 60 vCPUs (AMD EPYC).", "r²SCAN+rVV10 relaxation of a slab in our DFT code, 7 runs (72 to 198 atoms): 126 to 2,288 s each on 16 vCPUs (AMD EPYC, Intel Xeon).", "r²SCAN+rVV10 single point of a slab in our DFT code, 3 runs (198 atoms): 597 to 796 s each on 60 vCPUs (AMD EPYC, Intel Xeon).", "r²SCAN+rVV10 single point of a slab in our DFT code, 4 runs (72 to 126 atoms): 120 to 327 s each on 16 vCPUs (AMD EPYC)."]}